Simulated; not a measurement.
{"material": "Pnnm In₄Se₃(010) on Pnma LaAsTe(001)", "family": "junctions of semiconductors and insulators", "design": {"substrate": "LaAsTe", "film": "In4Se3", "fit": 1}, "method": "One abrupt interface between two stoichiometric slabs in vacuum, at 0 K, with the film strained to the substrate. Indices are on the axes of each space group's standard setting. Each crystal was relaxed beforehand in r²SCAN+rVV10 in VASP. The learned potential PET-MAD ranked its faces and endings, and with D3 chose the arrangement, and but for magnetic metals and some other magnets set the film's thinning and inner displacements and each slab's far face, which DFT holds as they are. r²SCAN+rVV10 in our DFT code (PAW, 480 eV, dipole correction) relaxed up to 6 Å on each side of the interface, and the same atoms of each slab alone, for up to three pairs of endings. The values are those of the pair with the highest work of separation less the cost of its two cuts, which is the potential's less what the bare slabs gain in DFT. Band edges are those of the unstrained bulk crystals in HSE06, plus any spin–orbit shift, lined up by the atoms' potentials in each slab's middle, and followed to the interface along any field there. The spin–orbit shifts of LaAsTe are HSE06's own, on that build. They're how far the whole zone's edges move, against the mean potential, when the coupling is turned on. The spin–orbit shifts of In₄Se₃ are from r²SCAN in VASP.", "check_against_measurements": {"summary": "The valence offsets were compared with published measurements on 103 pairs, whatever face was measured, and the conduction offsets on 40, many of them derived from measured gaps. They were 0.91 and 0.93 eV off (root mean square). Half of the valence offsets were within 0.38 eV, but 19 missed by over 1 eV, and the worst by 3.9 eV. Sorted afterwards, those with a face that is said to be made neutral by a partly filled plane, or with a warning of a field, did no better than predicting no change, and those with a gap of over 6 eV were about 1.2 eV off. The work and the dipole are unchecked. About a fifth of the library was added after this comparison: most of its magnets, ordered alloys and semimetals, every crystal of over 24 atoms, and those with Pr, Nd or a noble gas.", "properties": {"valence offset": {"bar": "missed, with a mean error in a change of 0.92 eV, against a bar of 0.35 and 1.76 for predicting no change", "least_change_taken_as_resolved": "0.95 eV"}, "conduction offset": {"bar": "missed, with a mean error in a change of 0.70 eV, against a bar of 0.35 and 1.42 for predicting no change", "least_change_taken_as_resolved": "0.95 eV"}}}, "warnings": ["Only those faces of In₄Se₃ that have small cells were tried, so it may have one of lower energy.", "Nothing tests how far the two crystals would react in time, or whether this interface could be grown. Other faces, endings or oxygen contents can give very different values."], "caution": "Some of these results are doubtful; see the notes after them.", "substrate": {"formula": "LaAsTe", "space_group": "Pnma", "lattice_lengths_A": [7.898, 4.183, 10.36], "face": "(001)", "cells_in_the_ending": 1, "outer_planes_before_relaxing": "LaTe, As at 1.2 Å, As at 2.0 Å", "on_the_relaxed_bare_face": "each element's outermost atom lies at a depth of 0.0 Å for Te, 0.5 Å for La and 1.2 Å for As", "hse06_gap_eV": 0.4, "r2scan_rvv10_gap_without_spin_orbit_coupling_eV": 0.27, "spin_orbit_coupling_included": true, "bare_ionisation_energy_eV": 4.13, "bare_electron_affinity_eV": 3.72}, "film": {"formula": "In4Se3", "space_group": "Pnnm", "lattice_lengths_A": [12.372, 15.444, 4.085], "face": "(010)", "cells_in_the_ending": 1, "outer_planes_before_relaxing": "InSe, In at 1.7 Å, Se at 2.6 Å", "on_the_relaxed_bare_face": "each element's outermost atom lies at a depth of 0.0 Å for Se and 0.4 Å for In", "note": "The lattice lengths are the unstrained crystal's, and the bare levels the strained film's.", "hse06_gap_eV": 0.62, "r2scan_rvv10_gap_without_spin_orbit_coupling_eV": 0.45, "spin_orbit_coupling_included": true, "bare_ionisation_energy_eV": 4.89, "bare_electron_affinity_eV": 4.27}, "fit": "2 cells of In₄Se₃(010) on 3 of LaAsTe(001), with [001] along [100], in 99.1 Å² and 174 atoms; the film is strained by +1.4% and −3.3% in the plane and +1.6% along its normal", "values": {"valence_offset_eV": 0.02, "conduction_offset_eV": 0.23, "work_of_separation_J_per_m2": 0.44, "shortest_distance_across_A": 2.93, "interface_dipole_eV": 0.78, "alignment": "between types I and II, as the two valence edges are nearly level"}, "standard_errors": {}, "definitions": {"valence_offset_eV": "The film's valence edge less the substrate's.", "conduction_offset_eV": "The film's conduction edge less the substrate's.", "work_of_separation_J_per_m2": "The energy to part the interface into two relaxed slabs, with the film still strained.", "shortest_distance_across_A": "The shortest distance between an atom of the substrate and one of the film.", "interface_dipole_eV": "How far joining raises the film's levels against the substrate's, from where a common vacuum level puts them."}, "search": ["the learned potential PET-MAD, with D3's dispersion, relaxed 32 placings, and has a work of separation of 0.42 J/m² for this one", "LaAsTe ends, before relaxing and in one cell of its face, in LaTe, As at 1.2 Å, As at 2.0 Å", "In₄Se₃ ends, before relaxing and in one cell of its face, in InSe, In at 1.7 Å, Se at 2.6 Å"], "other_endings": [], "bonding": "shortest distance across 2.93 Å (In–As, the film's atom first); contacts within 1.17 times their covalent radii and 0.7 Å of both atoms' shortest: In–As 1.0 per nm² at 2.93 Å, In–Te 1.0 per nm² at 2.96 Å, Se–La 1.0 per nm² at 3.03 Å, In–La 2.0 per nm² at 3.52–3.61 Å", "structure": {"cell_A": [[0.0, 7.898, 0.0], [-12.55, 0.0, 0.0], [0.0, 0.0, 67.2]], "symbols": "La Te As As Te La La Te As As Te La La Te As As Te La La Te As As Te La La Te As As Te La La Te As As Te La La Te As As Te La La Te As As Te La La Te As As Te La La Te As As Te La La Te As As Te La La Te As As Te La La Te As As Te La La Te As As Te La La Te As As Te La In Se In Se In In Se Se In In Se In Se In In Se In Se In In Se Se In In Se In Se In In Se In Se In In Se Se In In Se In Se In In Se In Se In In Se Se In In Se In Se In In Se In Se In In Se Se In In Se In Se In In Se In Se In In Se Se In In Se In Se In", "substrate_atoms": 90, "positions_from_the_learned_potential_A": [[-5.22, 5.45, 7.97], [-7.32, 3.26, 7.39], [-5.23, 0.6, 8.61], [-7.32, 7.23, 9.52], [-5.23, 4.53, 10.92], [-7.32, 2.13, 10.67], [-7.32, 6.13, 12.73], [-5.23, 0.73, 12.79], [-7.32, 3.25, 13.95], [-5.23, 4.65, 14.75], [-7.32, 7.17, 15.91], [-5.23, 1.76, 15.96], [-5.23, 5.71, 17.91], [-7.32, 3.22, 17.97], [-5.23, 0.7, 19.13], [-7.32, 7.2, 19.93], [-5.23, 4.68, 21.09], [-7.32, 2.18, 21.14], [-7.32, 6.13, 23.09], [-5.23, 0.73, 23.15], [-7.32, 3.25, 24.31], [-5.23, 4.65, 25.11], [-7.32, 7.17, 26.27], [-5.23, 1.76, 26.32], [-5.22, 5.75, 28.32], [-7.31, 3.32, 28.18], [-5.21, 0.71, 29.46], [-7.31, 7.3, 30.27], [-5.22, 4.69, 31.6], [-7.35, 2.37, 31.24], [-1.04, 5.45, 7.97], [-3.14, 3.26, 7.39], [-1.05, 0.6, 8.61], [-3.14, 7.23, 9.52], [-1.04, 4.53, 10.92], [-3.14, 2.13, 10.67], [-3.14, 6.13, 12.73], [-1.05, 0.73, 12.79], [-3.14, 3.25, 13.95], [-1.05, 4.65, 14.75], [-3.14, 7.17, 15.91], [-1.05, 1.76, 15.96], [-1.05, 5.71, 17.91], [-3.14, 3.22, 17.97], [-1.05, 0.7, 19.13], [-3.14, 7.2, 19.93], [-1.05, 4.68, 21.09], [-3.14, 2.18, 21.14], [-3.14, 6.13, 23.09], [-1.05, 0.73, 23.15], [-3.14, 3.25, 24.31], [-1.05, 4.65, 25.11], [-3.14, 7.17, 26.27], [-1.05, 1.76, 26.32], [-1.05, 5.76, 28.41], [-3.14, 3.31, 28.23], [-1.04, 0.69, 29.54], [-3.13, 7.3, 30.39], [-1.07, 4.57, 31.73], [-3.14, 2.32, 31.28], [-9.4, 5.45, 7.97], [-11.5, 3.26, 7.39], [-9.41, 0.6, 8.61], [-11.5, 7.23, 9.52], [-9.41, 4.53, 10.92], [-11.5, 2.13, 10.67], [-11.5, 6.13, 12.73], [-9.41, 0.73, 12.79], [-11.5, 3.25, 13.95], [-9.41, 4.65, 14.75], [-11.5, 7.17, 15.91], [-9.41, 1.76, 15.96], [-9.41, 5.71, 17.91], [-11.5, 3.22, 17.97], [-9.41, 0.7, 19.13], [-11.5, 7.2, 19.93], [-9.41, 4.68, 21.09], [-11.5, 2.18, 21.14], [-11.5, 6.13, 23.09], [-9.41, 0.73, 23.15], [-11.5, 3.25, 24.31], [-9.41, 4.65, 25.11], [-11.5, 7.17, 26.27], [-9.41, 1.76, 26.32], [-9.41, 5.74, 28.34], [-11.52, 3.32, 28.17], [-9.45, 0.68, 29.52], [-11.51, 7.3, 30.45], [-9.42, 4.69, 31.44], [-11.5, 2.42, 31.16], [-11.03, 4.46, 59.47], [-1.35, 4.45, 59.81], [-1.62, 6.42, 58.13], [-11.58, 6.43, 57.13], [-2.97, 6.42, 55.71], [-11.52, 4.45, 55.26], [-7.77, 6.44, 55.31], [-1.54, 4.45, 54.46], [-5.37, 6.44, 54.23], [-9.03, 4.46, 53.97], [-5.24, 4.46, 52.43], [-1.96, 6.37, 52.05], [-11.55, 6.44, 52.02], [-7.8, 4.48, 51.49], [-11.41, 4.46, 50.3], [-7.67, 6.46, 49.77], [-4.72, 6.54, 49.73], [-1.43, 4.48, 49.36], [-9.92, 4.46, 47.95], [-1.33, 6.46, 47.56], [-5.1, 4.46, 47.31], [-11.38, 6.44, 46.63], [-7.6, 4.5, 46.38], [-3.65, 6.41, 45.98], [-7.7, 6.47, 44.58], [-10.99, 4.58, 44.22], [-1.4, 4.49, 44.17], [-5.14, 6.45, 43.64], [-1.53, 6.46, 42.45], [-5.28, 4.47, 41.91], [-8.23, 4.39, 41.88], [-11.51, 6.44, 41.52], [-2.76, 6.43, 39.95], [-11.63, 4.46, 39.72], [-7.75, 6.41, 39.48], [-1.47, 4.46, 38.64], [-5.2, 6.37, 38.54], [-9.2, 4.43, 38.27], [-5.23, 4.44, 36.64], [-7.8, 4.51, 35.87], [-8.11, 6.47, 34.2], [-5.84, 7.29, 32.79], [-11.03, 0.51, 59.47], [-1.35, 0.5, 59.81], [-1.62, 2.47, 58.13], [-11.58, 2.48, 57.13], [-2.97, 2.47, 55.71], [-11.52, 0.51, 55.26], [-7.77, 2.49, 55.31], [-1.54, 0.5, 54.46], [-5.37, 2.49, 54.23], [-9.03, 0.51, 53.97], [-5.24, 0.51, 52.43], [-1.96, 2.42, 52.05], [-11.55, 2.49, 52.02], [-7.8, 0.53, 51.49], [-11.41, 0.52, 50.3], [-7.67, 2.51, 49.77], [-4.72, 2.6, 49.73], [-1.43, 0.54, 49.36], [-9.92, 0.51, 47.95], [-1.33, 2.51, 47.56], [-5.1, 0.51, 47.31], [-11.38, 2.49, 46.63], [-7.6, 0.55, 46.38], [-3.65, 2.47, 45.98], [-7.7, 2.52, 44.58], [-10.99, 0.63, 44.22], [-1.4, 0.54, 44.17], [-5.14, 2.5, 43.64], [-1.53, 2.51, 42.45], [-5.28, 0.52, 41.91], [-8.23, 0.44, 41.88], [-11.51, 2.49, 41.52], [-2.79, 2.5, 39.96], [-11.68, 0.52, 39.74], [-7.73, 2.49, 39.51], [-1.49, 0.52, 38.64], [-5.2, 2.51, 38.51], [-9.23, 0.54, 38.35], [-5.26, 0.49, 36.73], [-7.87, 0.42, 35.98], [-7.67, 2.42, 34.26], [-4.79, 2.16, 34.38]], "relaxed_positions_A": [[-5.22, 5.45, 7.97], [-7.32, 3.26, 7.39], [-5.23, 0.6, 8.61], [-7.32, 7.23, 9.52], [-5.23, 4.53, 10.92], [-7.32, 2.13, 10.67], [-7.32, 6.13, 12.73], [-5.23, 0.73, 12.79], [-7.32, 3.25, 13.95], [-5.23, 4.65, 14.75], [-7.32, 7.17, 15.91], [-5.23, 1.76, 15.96], [-5.23, 5.71, 17.91], [-7.32, 3.22, 17.97], [-5.23, 0.7, 19.13], [-7.32, 7.2, 19.93], [-5.23, 4.68, 21.09], [-7.32, 2.18, 21.14], [-7.32, 6.13, 23.09], [-5.23, 0.73, 23.15], [-7.32, 3.25, 24.31], [-5.23, 4.65, 25.11], [-7.32, 7.17, 26.27], [-5.23, 1.76, 26.32], [-5.22, 5.75, 28.3], [-7.31, 3.31, 28.21], [-5.23, 0.74, 29.44], [-7.34, 7.28, 30.27], [-5.23, 4.7, 31.59], [-7.36, 2.36, 31.26], [-1.04, 5.45, 7.97], [-3.14, 3.26, 7.39], [-1.05, 0.6, 8.61], [-3.14, 7.23, 9.52], [-1.04, 4.53, 10.92], [-3.14, 2.13, 10.67], [-3.14, 6.13, 12.73], [-1.05, 0.73, 12.79], [-3.14, 3.25, 13.95], [-1.05, 4.65, 14.75], [-3.14, 7.17, 15.91], [-1.05, 1.76, 15.96], [-1.05, 5.71, 17.91], [-3.14, 3.22, 17.97], [-1.05, 0.7, 19.13], [-3.14, 7.2, 19.93], [-1.05, 4.68, 21.09], [-3.14, 2.18, 21.14], [-3.14, 6.13, 23.09], [-1.05, 0.73, 23.15], [-3.14, 3.25, 24.31], [-1.05, 4.65, 25.11], [-3.14, 7.17, 26.27], [-1.05, 1.76, 26.32], [-1.05, 5.74, 28.37], [-3.15, 3.29, 28.27], [-1.05, 0.71, 29.5], [-3.12, 7.27, 30.36], [-1.09, 4.63, 31.62], [-3.17, 2.3, 31.33], [-9.4, 5.45, 7.97], [-11.5, 3.26, 7.39], [-9.41, 0.6, 8.61], [-11.5, 7.23, 9.52], [-9.41, 4.53, 10.92], [-11.5, 2.13, 10.67], [-11.5, 6.13, 12.73], [-9.41, 0.73, 12.79], [-11.5, 3.25, 13.95], [-9.41, 4.65, 14.75], [-11.5, 7.17, 15.91], [-9.41, 1.76, 15.96], [-9.41, 5.71, 17.91], [-11.5, 3.22, 17.97], [-9.41, 0.7, 19.13], [-11.5, 7.2, 19.93], [-9.41, 4.68, 21.09], [-11.5, 2.18, 21.14], [-11.5, 6.13, 23.09], [-9.41, 0.73, 23.15], [-11.5, 3.25, 24.31], [-9.41, 4.65, 25.11], [-11.5, 7.17, 26.27], [-9.41, 1.76, 26.32], [-9.43, 5.73, 28.31], [-11.52, 3.29, 28.22], [-9.45, 0.71, 29.47], [-11.51, 7.26, 30.42], [-9.44, 4.69, 31.43], [-11.51, 2.41, 31.22], [-11.05, 4.47, 59.49], [-1.37, 4.46, 59.84], [-1.64, 6.43, 58.15], [-11.6, 6.44, 57.15], [-2.99, 6.43, 55.73], [-11.54, 4.47, 55.28], [-7.79, 6.45, 55.33], [-1.56, 4.46, 54.48], [-5.39, 6.45, 54.25], [-9.05, 4.47, 53.99], [-5.26, 4.47, 52.45], [-1.98, 6.38, 52.08], [-11.57, 6.45, 52.04], [-7.82, 4.49, 51.51], [-11.43, 4.48, 50.32], [-7.69, 6.47, 49.79], [-4.74, 6.56, 49.75], [-1.45, 4.5, 49.38], [-9.94, 4.47, 47.98], [-1.35, 6.47, 47.58], [-5.12, 4.47, 47.33], [-11.4, 6.45, 46.66], [-7.62, 4.51, 46.4], [-3.66, 6.43, 46.0], [-7.72, 6.49, 44.6], [-11.01, 4.59, 44.24], [-1.42, 4.5, 44.19], [-5.16, 6.46, 43.66], [-1.54, 6.47, 42.47], [-5.29, 4.48, 41.94], [-8.25, 4.4, 41.9], [-11.53, 6.45, 41.54], [-2.71, 6.44, 39.94], [-11.64, 4.48, 39.75], [-7.71, 6.44, 39.49], [-1.45, 4.47, 38.61], [-5.17, 6.41, 38.55], [-9.2, 4.46, 38.3], [-5.24, 4.47, 36.65], [-7.83, 4.57, 35.89], [-8.05, 6.53, 34.2], [-5.8, 7.36, 32.76], [-11.05, 0.52, 59.49], [-1.37, 0.51, 59.84], [-1.64, 2.48, 58.15], [-11.6, 2.49, 57.15], [-2.99, 2.48, 55.73], [-11.54, 0.52, 55.28], [-7.79, 2.5, 55.33], [-1.56, 0.51, 54.48], [-5.39, 2.5, 54.25], [-9.05, 0.52, 53.99], [-5.26, 0.52, 52.45], [-1.98, 2.43, 52.08], [-11.57, 2.5, 52.04], [-7.82, 0.54, 51.51], [-11.43, 0.53, 50.32], [-7.69, 2.52, 49.79], [-4.74, 2.61, 49.75], [-1.45, 0.55, 49.38], [-9.94, 0.52, 47.98], [-1.35, 2.52, 47.58], [-5.12, 0.52, 47.33], [-11.4, 2.5, 46.66], [-7.62, 0.56, 46.4], [-3.66, 2.48, 46.0], [-7.72, 2.54, 44.6], [-11.01, 0.64, 44.24], [-1.42, 0.55, 44.19], [-5.16, 2.51, 43.66], [-1.54, 2.52, 42.47], [-5.29, 0.53, 41.94], [-8.25, 0.45, 41.9], [-11.53, 2.5, 41.54], [-2.76, 2.51, 39.95], [-11.66, 0.53, 39.76], [-7.7, 2.52, 39.52], [-1.47, 0.54, 38.61], [-5.19, 2.51, 38.52], [-9.21, 0.55, 38.38], [-5.24, 0.51, 36.71], [-7.85, 0.46, 36.0], [-7.69, 2.47, 34.27], [-4.77, 2.4, 34.46]], "largest_force_eV_per_A": 0.053}, "notes_on_the_results": {"warnings": ["The joined cell has rearranged, moving an atom of In in In₄Se₃ by 1.9 Å, and another search could end elsewhere.", "The crystals have begun to react or mix, and the values include that. These atoms have lost at least half of their shortest bonds to their own crystal, and are bonded to the other: 1 In of In₄Se₃ (from Se to As).", "The comparison with measurements had no search of the whole zone, and took every spin–orbit shift from r²SCAN, so it doesn't test how the edges of LaAsTe are found here."]}, "run_times": ["structure search with the learned potential PET-MAD and D3 (174 atoms): 301 s on 16 vCPUs (AMD EPYC).", "r²SCAN+rVV10 potentials and edges of a bulk crystal in our DFT code, 2 runs (12 to 28 atoms): 10 to 11 s each on 16 vCPUs (AMD EPYC, Intel Xeon).", "HSE06 band edges of a bulk crystal in our DFT code (12 atoms): 24 s on 16 vCPUs (AMD EPYC).", "HSE06 band edges of a bulk crystal in our DFT code (28 atoms): 13 s on 60 vCPUs (AMD EPYC).", "r²SCAN+rVV10 relaxation of a slab in our DFT code, 3 runs (84 to 174 atoms): 142 to 1,447 s each on 16 vCPUs (Intel Xeon).", "r²SCAN+rVV10 single point of a slab in our DFT code, 3 runs (84 to 174 atoms): 151 to 607 s each on 16 vCPUs (Intel Xeon).", "HSE06 band edges of LaAsTe, at listed points and over the zone, in our DFT code (12 atoms): 36 s on 16 vCPUs (AMD EPYC).", "HSE06 band edges of LaAsTe over the zone, without and with spin–orbit coupling, each started from r²SCAN, in our DFT code (12 atoms): 912 s on 16 vCPUs (Intel Xeon).", "HSE06 band edges of In₄Se₃, at listed points and over the zone, in our DFT code (28 atoms): 45 s on 16 vCPUs (Intel Xeon)."]}